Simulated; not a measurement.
{"formula": "Gd3IO8", "space_group": "Cmcm", "property": "refractive index and optical absorption", "method": {"name": "r²SCAN by independent particles, moved to HSE06's gap, without excitons, local fields, phonons or spin–orbit coupling", "program": "dft", "known_error": "We have no test on magnets, and in our tests on 54 other crystals with direct gaps over 1.2 eV, it missed the refractive index measured below the gap by 3% on average."}, "notes": ["In a magnet one shift for all transitions is crude, and those within an ion's own shell, which colour many such crystals, are missing. If p, d or f levels of I form a band edge, spin–orbit coupling mixes them, which can brighten a weak or forbidden transition, though not one that parity forbids, and can shrink the spread between polarisations. r²SCAN misplaces the f levels of Gd, so the transitions from or to them are unreliable.", "The remaining notes are on the crystal's structure and ground state.", "The gap in r²SCAN is typically 20 to 30% too narrow, by our tests.", "r²SCAN can choose the wrong magnetic order, or give one to a crystal that really has none."], "caution": "The crystal's structure or ground state is in some doubt; see the notes after the results.", "values": {"refractive_index_at_long_wavelengths": 2.01, "electronic_permittivity": 4.06, "refractive_index_at_589_nm": 2.05, "refractive_index_at_589_nm_by_polarisation": {"along a": 2.05, "along b": 2.04, "along c": 2.05}, "birefringence_at_long_wavelengths": 0.009, "birefringence_at_589_nm": 0.009, "abbe_number": 41, "onset_of_direct_absorption_at_1_per_μm_eV": 4.66, "onset_above_band_gap_eV": 0.57, "onset_of_direct_absorption_at_10_per_μm_eV": 5.54, "direct_absorption_at_589_nm_per_μm": 0, "efficiency_of_an_ideal_solar_cell_0.5_μm_thick_by_direct_absorption_percent": 0.0}, "structure": {"cell": {"a": 8.324, "b": 12.043, "c": 6.146}, "sites": [["Gd", "4c", 0, 0.1014, 0.25], ["Gd", "8g", 0.2208, 0.3917, 0.25], ["I", "4c", 0, 0.6829, 0.25], ["O", "4c", 0, 0.5291, 0.25], ["O", "4c", 0, 0.8391, 0.25], ["O", "8e", 0.1629, 0, 0], ["O", "8f", 0, 0.3103, 0.0536], ["O", "8g", 0.2268, 0.694, 0.25]], "relaxed_in": "r²SCAN", "starting_structure": "a guess, made by putting other elements into another crystal's structure, and relaxing or resizing it with learned potentials"}, "ground_state": {"method": "r²SCAN", "program": "dft", "energy_above_hull_meV_per_atom": 0, "magnetic_order": "antiferromagnetic", "kind_of_order_is_decided_in_this_method": false}, "notes_on_the_results": {"notes": ["Every transition is moved up by 1.07 eV, which makes the least direct gap 4.08 eV, as in HSE06. That is also its band gap.", "The transition across r²SCAN's least direct gap, at Γ, is weak: its Kane energy 2|p|²/m is 0.18 eV, as a mean over polarisations (0.54 along a, 0.00 along b and 0.00 along c). The first transition at that point whose mean Kane energy is 1 eV or more lies 1.82 eV higher.", "Direct absorption that is under 1 per μm, but can still matter in a thick piece, begins at the least direct gap of 4.08 eV.", "Some polarisation reaches 1 per μm at 4.54 eV, and at 4.77 eV all of them do, a spread of 0.24 eV. By axis, it is first reached at 4.66 eV along a, 4.77 eV along b and 4.54 eV along c.", "The onsets share the error of HSE06's gap. In our tests on crystals other than halides to which it gave 4 to 6 eV, HSE06 missed 14 measured band gaps by 0.4 eV on average, nearly always too narrow, and 28 edges of absorption by as much, either way.", "The remaining notes are on the crystal's structure and ground state.", "The magnetic order is undecided, since the lowest states are too close to rank with confidence.", "The gap depends on the order: in r²SCAN and on the same k-points, another state, with a net moment of 7.0 μB per formula unit, has a gap that is 0.08 eV narrower."]}, "run_times": {"this_property": ["HSE06 single point with band energies (24 atoms, 3×3×3 k-mesh, bands at 5 k-points, spin-polarised): 1.8 min on 16 vCPUs (Intel Xeon).", "r²SCAN single point with independent-particle optics (24 atoms, 120 k-points, 60-point k-mesh for the optics, 260 bands, k·p interpolation between the k-points, spin-polarised): 3.3 min on 16 vCPUs (Intel Xeon).", "r²SCAN single point with independent-particle optics (24 atoms, 120 k-points, 1 k-point for the optics, 109 empty bands, spin-polarised): 2.4 min on 16 vCPUs (Intel Xeon).", "Together these used 2.0 vCPU-hours."]}}